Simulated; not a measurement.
{"material": "Fm-3m TiN(100) on Pbcn Rh₂S₃(100)", "family": "metals on semiconductors and insulators", "design": {"substrate": "Rh2S3", "film": "TiN", "fit": 1}, "method": "One abrupt interface between two stoichiometric slabs in vacuum, at 0 K, with the film strained to the substrate. Indices are on the axes of each space group's standard setting. Each crystal was relaxed beforehand in r²SCAN+rVV10 in VASP. The learned potential PET-MAD ranked its faces and endings, and with D3 chose the arrangement, and but for magnetic metals and some other magnets set the film's thinning and inner displacements and each slab's far face, which DFT holds as they are. r²SCAN+rVV10 in our DFT code (PAW, 480 eV, dipole correction) relaxed up to 6 Å on each side of the interface, and the same atoms of each slab alone, for up to three pairs of endings. The values are those of the pair with the highest work of separation less the cost of its two cuts, which is the potential's less what the bare slabs gain in DFT. Band edges are those of the unstrained bulk crystals in HSE06, plus any spin–orbit shift from r²SCAN in VASP, lined up by the atoms' potentials in each slab's middle, and followed to the interface along any field there.", "check_against_measurements": {"summary": "The barriers were compared with published measurements on 249 pairs, whatever face was measured and with a pair's two barriers related by its measured gap, and were 0.45 eV off for electrons and 0.53 for holes (root mean square), with the largest misses on wide gaps. Their differences between two substrates under one metal beat predicting none, though for electrons only narrowly without the gaps of over 5 eV, but those between two metals on one substrate didn't: they were 0.44 eV off against 0.38, though 70% of those measured at 0.2 eV or more had the right sign. The works were compared with those of 62 pairs, mostly from liquid drops on ceramics or glass and then raised by 28% (the median by which the solid metals' calculated surface energies exceed their liquids' measured surface tensions), and were 0.76 J/m² too high on average, most of all on nitrides, SiC and diamond, and their differences were worse than predicting none (1.04 against 0.54 J/m²). The dipole is unchecked. Where two metals' barriers were calculated to differ by 0.65 eV or more, the measured difference was typically a third of that, so a ranking of metals is the calculation's, and may not hold in real contacts. The 25 electron barriers that were calculated at 0.6 eV or less, with 1.5 eV or more for holes, were 0.5 eV too low on average. About a fifth of the library was added after this comparison: most of its magnets, ordered alloys and semimetals, every crystal of over 24 atoms, and those with Pr, Nd or a noble gas. Eleven electron barriers with those metals, seven of them Cr's, were then 0.77 eV off, or 0.43 without Cr on BN, which was 2.2 eV too low. Three more were stopped unfinished.", "properties": {"electron barrier": {"bar": "missed, with an error in a change of substrate of 0.63 eV, against a bar of 0.40 and 1.31 for predicting no change", "least_change_taken_as_resolved": "0.65 eV"}, "hole barrier": {"bar": "missed, with an error in a change of substrate of 0.80 eV, against a bar of 0.40 and 1.71 for predicting no change", "least_change_taken_as_resolved": "0.8 eV"}}, "failed": {"a barrier's change between two metals on one substrate": "an error of 0.44 eV, against a bar of 0.40 and 0.38 for predicting no change", "work of separation": "an error in a change of 1.04 J/m², against a bar of 0.45 and 0.54 for predicting no change"}}, "known_limit": "Against measurements of liquid metals on crystals with a gap, this method's works of separation did worse than predicting no change. They are those of ideal, clean faces, and can be many times the measured ones, above all on diamond, SiC and nitrides.", "warnings": ["Nothing tests how far the two crystals would react in time, or whether this interface could be grown. Other faces, endings or oxygen contents can give very different values."], "substrate": {"formula": "Rh2S3", "space_group": "Pbcn", "lattice_lengths_A": [8.486, 5.989, 6.145], "face": "(100)", "cells_in_the_ending": 1, "outer_planes_before_relaxing": "S₂, Rh₂ at 0.4 Å, S₂ at 1.3 Å, Rh₂ at 2.2 Å", "on_the_relaxed_bare_face": "each element's outermost atom lies at a depth of 0.0 Å for S and 0.5 Å for Rh", "hse06_gap_eV": 1.14, "r2scan_rvv10_gap_without_spin_orbit_coupling_eV": 0.46, "spin_orbit_coupling_included": true, "bare_ionisation_energy_eV": 5.7, "bare_electron_affinity_eV": 4.55}, "film": {"formula": "TiN", "space_group": "Fm-3m", "lattice_lengths_A": [4.233, 4.233, 4.233], "face": "(100)", "cells_in_the_ending": 1, "outer_planes_before_relaxing": "TiN, TiN at 2.1 Å", "on_the_relaxed_bare_face": "each element's outermost atom lies at a depth of 0.0 Å for N and 0.2 Å for Ti", "note": "The lattice lengths are the unstrained crystal's, and the bare levels the strained film's.", "bare_work_function_eV": 2.84}, "fit": "4 cells of TiN(100) on 1 of Rh₂S₃(100), with [01-1] along [010], in 36.8 Å² and 108 atoms; the film is strained by +2.6% and +0.1% in the plane and −0.3% along its normal", "values": {"electron_barrier_eV": 0.49, "hole_barrier_eV": 0.66, "work_of_separation_J_per_m2": 1.42, "shortest_distance_across_A": 2.5, "interface_dipole_eV": -2.2}, "standard_errors": {}, "definitions": {"electron_barrier_eV": "The substrate's conduction edge less the Fermi level.", "hole_barrier_eV": "The Fermi level less the substrate's valence edge.", "work_of_separation_J_per_m2": "The energy to part the interface into two relaxed slabs, with the film still strained.", "shortest_distance_across_A": "The shortest distance between an atom of the substrate and one of the film.", "interface_dipole_eV": "How far joining raises the film's levels against the substrate's, from where a common vacuum level puts them."}, "search": ["the learned potential PET-MAD, with D3's dispersion, relaxed 32 placings, and has a work of separation of 1.47 J/m² for this one", "Rh₂S₃ ends, before relaxing and in one cell of its face, in S₂, Rh₂ at 0.4 Å, S₂ at 1.3 Å, Rh₂ at 2.2 Å", "TiN ends, before relaxing and in one cell of its face, in TiN, TiN at 2.1 Å"], "other_endings": [], "bonding": "shortest distance across 2.50 Å (Ti–S, the film's atom first); contacts within 1.17 times their covalent radii and 0.7 Å of both atoms' shortest: Ti–S 5.4 per nm² at 2.50 Å, Ti–Rh 5.4 per nm² at 2.95 Å", "structure": {"cell_A": [[5.989, 0.0, 0.0], [0.0, 6.145, 0.0], [0.0, 0.0, 50.4]], "symbols": "S S Rh Rh S S Rh Rh S S S S Rh Rh S S Rh Rh S S S S Rh Rh S S Rh Rh S S S S Rh Rh S S Rh Rh S S S S Rh Rh S S Rh Rh S S S S Rh Rh S S Rh Rh S S Ti N Ti N Ti N Ti N Ti N Ti N Ti N Ti N Ti N Ti N Ti N Ti N Ti N Ti N Ti N Ti N Ti N Ti N Ti N Ti N Ti N Ti N Ti N Ti N", "substrate_atoms": 60, "positions_from_the_learned_potential_A": [[3.63, 0.63, 6.84], [2.35, 3.71, 6.84], [4.38, 2.78, 7.36], [1.6, 5.85, 7.36], [0.33, 1.49, 8.08], [5.65, 4.56, 8.08], [1.5, 3.26, 9.05], [4.49, 0.19, 9.04], [2.37, 5.47, 9.47], [3.62, 2.39, 9.47], [0.65, 2.42, 11.07], [5.33, 5.49, 11.07], [1.48, 0.2, 11.45], [4.51, 3.27, 11.45], [2.71, 4.61, 12.36], [3.28, 1.54, 12.36], [4.5, 5.94, 13.27], [1.49, 2.87, 13.27], [5.34, 3.73, 13.65], [0.65, 0.65, 13.65], [3.65, 0.65, 15.32], [2.34, 3.73, 15.32], [4.48, 2.87, 15.7], [1.51, 5.94, 15.7], [0.29, 1.54, 16.61], [5.7, 4.61, 16.61], [1.51, 3.27, 17.51], [4.48, 0.2, 17.51], [2.34, 5.49, 17.89], [3.65, 2.42, 17.89], [0.65, 2.42, 19.56], [5.34, 5.49, 19.56], [1.49, 0.2, 19.94], [4.5, 3.27, 19.94], [2.71, 4.61, 20.85], [3.28, 1.54, 20.85], [4.5, 5.94, 21.75], [1.49, 2.87, 21.75], [5.34, 3.73, 22.14], [0.65, 0.65, 22.14], [3.65, 0.65, 23.8], [2.34, 3.73, 23.8], [4.48, 2.87, 24.19], [1.51, 5.94, 24.19], [0.29, 1.54, 25.09], [5.7, 4.61, 25.09], [1.51, 3.27, 26.0], [4.48, 0.2, 26.0], [2.34, 5.49, 26.38], [3.66, 2.42, 26.39], [0.65, 2.39, 27.99], [5.35, 5.46, 27.99], [1.48, 0.17, 28.4], [4.51, 3.24, 28.4], [2.67, 4.53, 29.33], [3.32, 1.46, 29.34], [4.51, 5.79, 30.14], [1.49, 2.72, 30.14], [5.37, 3.68, 30.63], [0.63, 0.6, 30.63], [3.0, 2.16, 43.39], [1.5, 3.7, 43.56], [1.5, 3.7, 41.41], [3.0, 2.17, 41.43], [3.0, 2.17, 39.33], [1.5, 3.7, 39.31], [1.51, 3.7, 37.2], [3.0, 2.16, 37.23], [2.99, 2.17, 35.1], [1.5, 3.7, 35.1], [1.48, 3.71, 33.09], [3.0, 2.17, 32.98], [0.0, 2.16, 43.39], [4.5, 3.7, 43.56], [4.5, 3.7, 41.41], [0.0, 2.17, 41.43], [0.0, 2.17, 39.33], [4.5, 3.7, 39.31], [4.49, 3.7, 37.21], [0.0, 2.16, 37.24], [5.99, 2.16, 35.14], [4.49, 3.7, 35.09], [4.51, 3.7, 32.99], [5.98, 2.16, 33.12], [3.0, 5.24, 43.39], [1.5, 0.63, 43.56], [1.5, 0.63, 41.41], [3.0, 5.24, 41.43], [3.0, 5.24, 39.33], [1.5, 0.63, 39.31], [1.51, 0.63, 37.21], [3.0, 5.24, 37.23], [3.0, 5.24, 35.1], [1.5, 0.63, 35.09], [1.49, 0.62, 32.99], [2.99, 5.25, 32.98], [0.0, 5.24, 43.39], [4.5, 0.63, 43.56], [4.5, 0.63, 41.41], [0.0, 5.24, 41.43], [0.0, 5.24, 39.33], [4.5, 0.63, 39.31], [4.49, 0.63, 37.2], [0.0, 5.24, 37.24], [0.0, 5.23, 35.14], [4.49, 0.63, 35.1], [4.51, 0.65, 33.09], [0.01, 5.24, 33.12]], "relaxed_positions_A": [[3.63, 0.63, 6.84], [2.35, 3.71, 6.84], [4.38, 2.78, 7.36], [1.6, 5.85, 7.36], [0.33, 1.49, 8.08], [5.65, 4.56, 8.08], [1.5, 3.26, 9.05], [4.49, 0.19, 9.04], [2.37, 5.47, 9.47], [3.62, 2.39, 9.47], [0.65, 2.42, 11.07], [5.33, 5.49, 11.07], [1.48, 0.2, 11.45], [4.51, 3.27, 11.45], [2.71, 4.61, 12.36], [3.28, 1.54, 12.36], [4.5, 5.94, 13.27], [1.49, 2.87, 13.27], [5.34, 3.73, 13.65], [0.65, 0.65, 13.65], [3.65, 0.65, 15.32], [2.34, 3.73, 15.32], [4.48, 2.87, 15.7], [1.51, 5.94, 15.7], [0.29, 1.54, 16.61], [5.7, 4.61, 16.61], [1.51, 3.27, 17.51], [4.48, 0.2, 17.51], [2.34, 5.49, 17.89], [3.65, 2.42, 17.89], [0.65, 2.42, 19.56], [5.34, 5.49, 19.56], [1.49, 0.2, 19.94], [4.5, 3.27, 19.94], [2.71, 4.61, 20.85], [3.28, 1.54, 20.85], [4.5, 5.94, 21.75], [1.49, 2.87, 21.75], [5.34, 3.73, 22.14], [0.65, 0.65, 22.14], [3.65, 0.65, 23.8], [2.34, 3.73, 23.8], [4.48, 2.87, 24.19], [1.51, 5.94, 24.19], [0.29, 1.54, 25.09], [5.7, 4.61, 25.09], [1.51, 3.28, 25.99], [4.48, 0.2, 25.99], [2.35, 5.48, 26.4], [3.64, 2.41, 26.4], [0.64, 2.41, 27.99], [5.35, 5.49, 27.99], [1.5, 0.19, 28.44], [4.49, 3.26, 28.44], [2.69, 4.56, 29.42], [3.3, 1.49, 29.42], [4.53, 5.85, 30.21], [1.46, 2.77, 30.21], [5.37, 3.72, 30.62], [0.62, 0.65, 30.63], [3.0, 2.14, 43.36], [1.5, 3.67, 43.53], [1.5, 3.67, 41.38], [3.0, 2.14, 41.39], [2.99, 2.14, 39.3], [1.5, 3.67, 39.28], [1.51, 3.67, 37.17], [3.0, 2.14, 37.2], [2.99, 2.15, 35.09], [1.5, 3.67, 35.05], [1.5, 3.69, 33.02], [3.02, 2.13, 32.98], [0.0, 2.14, 43.36], [4.5, 3.67, 43.53], [4.49, 3.67, 41.38], [0.0, 2.14, 41.39], [-0.0, 2.14, 39.3], [4.49, 3.67, 39.28], [4.49, 3.67, 37.18], [0.0, 2.14, 37.21], [5.99, 2.13, 35.09], [4.49, 3.68, 35.06], [4.5, 3.67, 32.97], [5.97, 2.13, 33.1], [3.0, 5.21, 43.36], [1.5, 0.6, 43.53], [1.5, 0.6, 41.38], [3.0, 5.21, 41.39], [2.99, 5.21, 39.3], [1.5, 0.6, 39.28], [1.5, 0.6, 37.17], [2.99, 5.21, 37.2], [3.0, 5.22, 35.09], [1.5, 0.6, 35.06], [1.49, 0.6, 32.97], [2.97, 5.2, 32.98], [0.0, 5.21, 43.36], [4.5, 0.6, 43.53], [4.49, 0.6, 41.38], [0.0, 5.21, 41.39], [-0.0, 5.21, 39.3], [4.49, 0.6, 39.28], [4.48, 0.6, 37.17], [0.0, 5.21, 37.21], [0.0, 5.2, 35.09], [4.49, 0.6, 35.05], [4.49, 0.62, 33.02], [0.02, 5.2, 33.1]], "largest_force_eV_per_A": 0.059}, "run_times": ["structure search with the learned potential PET-MAD and D3 (108 atoms): 162 s on 16 vCPUs (AMD EPYC).", "r²SCAN+rVV10 potentials and edges of a bulk crystal in our DFT code (20 atoms): 7 s on 16 vCPUs (AMD EPYC).", "HSE06 band edges of a bulk crystal in our DFT code (20 atoms): 10 s on 60 vCPUs (AMD EPYC).", "r²SCAN+rVV10 relaxation of a slab in our DFT code, 3 runs (48 to 108 atoms): 34 to 475 s each on 16 vCPUs (AMD EPYC).", "r²SCAN+rVV10 single point of a slab in our DFT code, 3 runs (48 to 108 atoms): 27 to 307 s each on 16 vCPUs (AMD EPYC, Intel Xeon)."]}